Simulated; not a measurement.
{"subject": "Segregation of Bi to the Σ7 (321)[-111] symmetric tilt boundary of Mo (bcc)", "series": ["Guests at the Σ7 (321)[-111] symmetric tilt boundary of Mo (bcc), in which the guest changes", "Bi at the grain boundaries of Mo (bcc), in which the boundary changes", "Bi at the Σ7 (321)[-111] symmetric tilt boundary of bcc metals, in which the host changes"], "method": "Plane-wave PAW r²SCAN, at a cutoff of 450 eV, with no spin–orbit coupling, zero-point energy or entropy. The periodic cell has 150 sites and one guest for every 0.93 nm² of the boundary, 9.3 Å from its images. Its size is fixed, and its second boundary, whose atoms are held, is 12.9 Å away. The learned potential PET-MAD proposed forms at the boundary from 24 starts. r²SCAN relaxed 6 of those forms, mostly the likeliest to be lowest. The perfect crystal, in a cell of 128 sites, was searched likewise. The starts had the guest both on sites and in holes, and an atom that it replaces goes to the perfect crystal. A guest beside a vacancy wasn't tried, and a large one may lie lower there. Relaxations ran to 0.015 eV/Å, looser than the program's default, on 4 k-points with a Gaussian smearing of 0.25 eV. Each energy is a single point on 26 k-points, at a smearing of 0.15 eV, with a search for lower electronic states, extrapolated to no smearing. In those the program solves a few k-points and interpolates to the rest, which isn't its default, and the search's trials take a coarser mesh. The other cells' meshes are about as dense. The other methods are such single points on r²SCAN's lowest structures, scaled to their own volume of Mo: PBEsol (300 eV, lengths × 0.9932) and RPBE (300 eV, lengths × 1.008). Neighbours are an element's atoms up to 1.25 times as far as its nearest. A segregation energy is a form's energy less that of the guest's lowest form in the perfect crystal, so a negative one means that the boundary binds it. Whether the guest would dissolve or precipitate isn't tested.", "known_errors": "In our tests on 14 cases in metals, twice the area moved the lowest segregation energy by 0.04 eV on average (6% of the mean size, and at most 0.20 eV), and the change in the work of separation by 0.05 eV on average (5% of the mean size, and at most 0.39 eV). Harder searches on other potentials found a form over 0.05 eV lower, in the bulk or at the boundary, in none of 40 random cases, and on the faces in 1 of 40.", "lab_check": "This sort missed its lab check, of segregation energies in metals. Differences between guests' enthalpies in one metal were off by 0.43 eV, or 139% of their measured size. The median of three of our higher-energy boundaries stood for a polycrystal. Ours is the lowest site's energy at 0 K, while a measurement is made hot, and averages over many sites.", "clean_boundary": {"method": "r²SCAN", "crystal": "bcc", "sigma": 7, "disorientation_deg": 38.21, "energy_J_m2": 1.988, "excess_volume_A": 0.24, "work_of_separation_J_m2": 4.53, "roomiest_hole_radius_A": 2.08, "roomiest_hole_radius_in_the_bulk_A": 1.76, "repeat_in_coincidence_cells": 1, "found_by": "A search of 2,444 trials on interatomic potentials, ranked by the learned PET-MAD, varied the grains' slide, the boundary's number of atoms and its repeat, at the crystal's composition. r²SCAN relaxed the lowest candidates, and this is the lowest of those that ended soundly, or the simplest that ties with it."}, "in_the_perfect_crystal": [{"form": "in place of Mo", "r²SCAN": {"site_without_the_guest": {"neighbours": "14 Mo at a mean 2.91 Å", "Voronoi_volume_A3": 15.6}, "guest_to_neighbours_A": {"Mo": [2.82, 2.82, 2.82, 2.82, 2.82, 2.82, 2.82, 2.82, 3.16, 3.16, 3.16, 3.16, 3.16, 3.16]}, "guest_Voronoi_volume_A3": 16.9, "largest_move_of_the_host_A": 0.09, "guest_Bader_charge_e": -0.39}}], "at_the_boundary": [{"form": "in place of Mo, 0.9 Å from the plane (the roomiest site)", "such_places_per_nm2": 5.38, "r²SCAN": {"site_without_the_guest": {"neighbours": "12 Mo at a mean 2.96 Å", "Voronoi_volume_A3": 18.0}, "guest_off_that_site_A": 0.31, "guest_to_neighbours_A": {"Mo": [2.78, 2.82, 2.87, 2.92, 2.92, 3.12, 3.15, 3.17, 3.2, 3.22, 3.26, 3.46]}, "guest_Voronoi_volume_A3": 20.0, "largest_move_of_the_host_A": 0.2, "guest_Bader_charge_e": -0.28, "segregation_energy_eV": -1.64}}, {"form": "in place of Mo, 0.8 Å from the plane", "such_places_per_nm2": 5.38, "r²SCAN": {"site_without_the_guest": {"neighbours": "13 Mo at a mean 2.92 Å", "Voronoi_volume_A3": 16.4}, "guest_to_neighbours_A": {"Mo": [2.78, 2.85, 2.86, 2.87, 2.91, 2.94, 2.95, 2.95, 3.11, 3.13, 3.22, 3.22, 3.43]}, "guest_Voronoi_volume_A3": 18.5, "largest_move_of_the_host_A": 0.25, "guest_Bader_charge_e": -0.4, "segregation_energy_eV": -1.19}}, {"form": "in place of Mo, 2.3 Å from the plane", "such_places_per_nm2": 5.38, "r²SCAN": {"site_without_the_guest": {"neighbours": "12 Mo at a mean 2.91 Å", "Voronoi_volume_A3": 17.1}, "guest_off_that_site_A": 0.41, "guest_to_neighbours_A": {"Mo": [2.75, 2.77, 2.83, 2.88, 2.93, 2.95, 3.01, 3.13, 3.18, 3.24, 3.34]}, "guest_Voronoi_volume_A3": 19.2, "largest_move_of_the_host_A": 0.23, "guest_Bader_charge_e": -0.3, "segregation_energy_eV": -1.06}}, {"form": "in place of Mo, 2.0 Å from the plane", "such_places_per_nm2": 5.38, "r²SCAN": {"site_without_the_guest": {"neighbours": "13 Mo at a mean 2.88 Å", "Voronoi_volume_A3": 15.7}, "guest_off_that_site_A": 0.49, "guest_to_neighbours_A": {"Mo": [2.71, 2.82, 2.83, 2.86, 2.9, 2.97, 2.98, 3.05, 3.05, 3.12, 3.14, 3.31]}, "guest_Voronoi_volume_A3": 18.5, "largest_move_of_the_host_A": 0.85, "guest_Bader_charge_e": -0.4, "segregation_energy_eV": -0.79}}, {"form": "in place of Mo, 0.5 Å from the plane (the tightest site)", "such_places_per_nm2": 5.38, "r²SCAN": {"site_without_the_guest": {"neighbours": "11 Mo at a mean 2.80 Å", "Voronoi_volume_A3": 15.5}, "guest_to_neighbours_A": {"Mo": [2.65, 2.71, 2.81, 2.81, 2.82, 2.84, 2.91, 2.94, 3.04, 3.06, 3.15]}, "guest_Voronoi_volume_A3": 17.4, "largest_move_of_the_host_A": 0.22, "guest_Bader_charge_e": -0.46, "segregation_energy_eV": -0.67}}, {"form": "on a site of Mo, whose atom it has pushed into a hole, 0.9 Å from the plane", "such_places_per_nm2": 5.38, "r²SCAN": {"site_without_the_guest": {"neighbours": "12 Mo at a mean 2.96 Å", "Voronoi_volume_A3": 18.0}, "guest_to_neighbours_A": {"Mo": [2.8, 2.84, 2.89, 2.92, 3.0, 3.06, 3.13, 3.14, 3.17, 3.19, 3.3, 3.44]}, "guest_Voronoi_volume_A3": 20.1, "largest_move_of_the_host_but_for_the_pushed_atom_A": 0.71, "guest_Bader_charge_e": -0.23, "segregation_energy_eV": 0.1}}], "lowest_form": {"segregation_energy_eV": {"r²SCAN": -1.64, "PBEsol": -1.63, "RPBE": -1.64}, "agreement": "The methods agree on the sign. In r²SCAN, PBEsol and RPBE the boundary binds the guest. They span 0.01 eV, or 1% of the largest."}, "cohesion": {"method": "The cell is parted at the weakest cut that was found for the clean boundary (others may be as weak) by 13 Å of vacuum, with a dipole correction, and relaxed. The change in the work of separation is the guest's energy on the faces less that in its lowest form at the boundary (Rice and Wang's measure), so a positive one strengthens it and a negative one embrittles it. This is ideal brittle parting, with no plasticity, and it matters only as far as the guest gathers there. r²SCAN relaxed 3 of the potential's forms on the faces.", "lab_check": "This sort passed its lab check, of the sign of a guest's effect on cohesion in metals. Most of those measurements are loose, and the size of the change is unchecked.", "with_the_guest_in_its_lowest_form_on_or_just_under_either_face": {"form": "added, 1.2 Å beyond the outermost plane of a face", "r²SCAN": {"guest_to_neighbours_A": {"Mo": [2.89, 2.92, 2.93, 3.2, 3.26, 3.27]}, "largest_move_of_the_host_A": 0.1, "guest_Bader_charge_e": -0.35, "change_in_work_function_eV": 0.01, "segregation_energy_eV": -4.64}, "change_in_work_of_separation_eV_per_guest": {"r²SCAN": -3.01, "PBEsol": -2.84, "RPBE": -2.82}, "at_this_coverage": {"r²SCAN": {"J_m2": -0.52, "percent_of_the_clean_work": -11.5}}, "agreement": "The methods agree on the sign. In r²SCAN, PBEsol and RPBE it lowers the work of separation of the boundary. They span 0.19 eV, or 6% of the largest."}, "with_the_guest_left_where_that_cut_finds_it": {"form": "in place of Mo, in the outermost plane of a face", "r²SCAN": {"site_without_the_guest": {"neighbours": "10 Mo at a mean 2.85 Å"}, "guest_off_that_site_A": 0.88, "guest_to_neighbours_A": {"Mo": [2.87, 2.92, 2.92, 2.97, 3.16, 3.24, 3.35, 3.42]}, "largest_move_of_the_host_A": 0.1, "guest_Bader_charge_e": -0.31, "change_in_work_function_eV": -0.08, "segregation_energy_eV": -3.59}, "change_in_work_of_separation_eV_per_guest": {"r²SCAN": -1.96, "PBEsol": -1.88, "RPBE": -1.85}, "at_this_coverage": {"r²SCAN": {"J_m2": -0.34, "percent_of_the_clean_work": -7.5}}, "agreement": "The methods agree on the sign. In r²SCAN, PBEsol and RPBE it lowers the work of this parting, which isn't the easiest. They span 0.11 eV, or 6% of the largest."}}, "structure": {"about": "The lowest form at the boundary, relaxed in r²SCAN, in Å, from the guest outwards. The boundary is normal to z.", "cell": [[7.276, 6.806, 0.0], [-6.367, 6.806, 0.0], [0.0, 0.0, 25.746]], "atoms": "Bi 0.00 0.00 0.00; Mo -0.95 2.62 -0.07; Mo 0.97 -2.17 -1.52; Mo -2.86 0.02 0.29; Mo 0.94 -2.36 1.45; Mo 2.91 -0.03 0.31; Mo 1.81 2.54 -0.08; Mo -1.82 -2.12 -1.45; Mo 0.93 1.98 2.30; Mo -0.91 -0.41 3.04; Mo -0.90 -0.14 -3.09; Mo -1.82 -2.31 1.40; Mo 0.89 2.28 -2.44; Mo -1.81 1.99 2.31; Mo 1.84 -0.41 3.05; Mo 1.84 -0.14 -3.08; Mo -1.84 2.27 -2.43; Mo -0.03 -4.28 -0.08; Mo 3.68 -2.07 -1.41; Mo -3.65 2.55 -0.08; Mo 3.66 -2.32 1.43; Mo 0.01 4.49 1.42; Mo 0.02 -2.54 -3.98; Mo -3.63 -0.15 -3.03; Mo -3.64 -0.41 3.01; Mo 3.66 1.97 2.27; Mo 0.03 -2.85 3.91; Mo 3.62 2.26 -2.42; Mo 0.03 4.73 -1.40; Mo 0.03 1.51 4.76; Mo -2.75 -4.27 -0.09; Mo 0.00 1.83 -4.84; Mo -4.52 -2.10 -1.41; Mo -0.94 -4.56 -2.42; Mo -4.55 -2.34 1.41; Mo -0.90 -4.83 2.26; Mo -5.42 0.00 0.28; Mo -2.72 -2.53 -3.96; Mo -4.54 1.98 2.27; Mo 1.80 -4.55 -2.41; Mo 2.75 -2.54 -3.98; Mo 4.56 -0.14 -3.03; Mo 5.48 0.00 0.27; Mo 4.57 -0.41 3.03; Mo -2.71 -2.85 3.90; Mo 2.76 -2.86 3.93; Mo -0.88 3.96 3.92; Mo -2.71 1.51 4.75; Mo 2.76 1.51 4.75; Mo 0.93 -0.91 5.57; Mo 0.92 -0.59 -5.63; Mo -2.73 1.83 -4.83; Mo 2.74 1.83 -4.83; Mo 1.84 3.94 3.91; Mo -1.80 -0.91 5.55; Mo -0.91 4.29 -3.97; Mo -1.82 -0.59 -5.61; Mo 1.82 4.28 -3.96; Mo 3.65 -0.91 5.57; Mo 3.64 -0.59 -5.62; Mo 0.91 -4.99 -4.82; Mo -6.35 -0.14 -3.01; Mo -6.36 -0.41 3.00; Mo -1.81 -4.99 -4.83; Mo 0.93 -5.30 4.74; Mo -0.91 -3.01 -6.48; Mo -4.53 -0.91 5.56; Mo -4.55 -0.59 -5.62; Mo -0.89 -3.36 6.41; Mo -1.79 -5.30 4.75; Mo 0.93 3.44 6.42; Mo 1.82 -3.02 -6.48; Mo -0.89 1.01 7.29; Mo 1.84 -3.36 6.42; Mo -1.80 3.44 6.43; Mo -0.91 1.36 -7.34; Mo 0.91 3.80 -6.48; Mo 1.84 1.01 7.29; Mo 1.82 1.36 -7.34; Mo -1.82 3.79 -6.49; Mo -3.64 -3.01 -6.48; Mo -3.62 -3.36 6.42; Mo 0.02 5.89 5.56; Mo 0.01 -1.40 8.06; Mo -3.62 1.01 7.29; Mo -0.01 -1.06 -8.16; Mo -3.64 1.35 -7.33; Mo 0.00 6.22 -5.61; Mo -2.72 -1.40 8.07; Mo 2.74 -1.40 8.07; Mo 4.57 1.01 7.29; Mo 2.72 -1.06 -8.16; Mo -2.74 -1.06 -8.16; Mo 4.55 1.35 -7.34; Mo 0.00 -5.45 -7.33; Mo 0.02 -5.80 7.29; Mo 0.01 2.93 8.93; Mo -0.01 3.31 -8.99; Mo 0.90 -3.50 -8.99; Mo -0.89 5.41 8.07; Mo 0.92 -3.88 8.92; Mo -2.72 2.93 8.93; Mo 2.74 2.93 8.93; Mo -1.83 -3.50 -8.99; Mo -5.44 -1.40 8.07; Mo 5.45 -1.06 -8.15; Mo -5.47 -1.06 -8.15; Mo -1.81 -3.88 8.92; Mo 2.72 3.31 -8.99; Mo 0.91 0.55 9.90; Mo -2.74 3.31 -8.99; Mo 0.92 0.88 -9.89; Mo -1.82 0.55 9.90; Mo -1.81 0.88 -9.89; Mo 3.64 0.55 9.90; Mo 3.65 0.88 -9.89; Mo -0.86 -1.87 10.45; Mo -0.91 -1.51 -10.62; Mo 1.87 -1.87 10.45; Mo 1.82 -1.51 -10.62; Mo -4.55 0.55 9.90; Mo -4.54 0.88 -9.89; Mo -3.59 -1.87 10.45; Mo -3.64 -1.51 -10.62; Mo -0.90 -5.93 -9.89; Mo 4.60 -1.87 10.45; Mo 0.96 4.94 10.45; Mo 4.55 -1.51 -10.62; Mo -0.91 -6.26 9.90; Mo -0.94 2.51 11.48; Mo -0.91 2.81 -11.48; Mo 1.79 2.51 11.48; Mo 0.91 5.30 -10.62; Mo 1.82 2.81 -11.48; Mo 0.00 -4.00 -11.48; Mo -0.03 -4.29 11.48; Mo -3.67 2.51 11.48; Mo -3.64 2.81 -11.48; Mo -2.73 -4.00 -11.48; Mo -2.76 -4.29 11.48; Mo -0.04 0.49 -12.57; Mo 2.69 0.49 -12.57; Mo -2.77 0.49 -12.57; Mo 0.94 -2.03 12.77; Mo -1.79 -2.03 12.77; Mo 3.67 -2.03 12.77; Mo 0.03 4.78 12.77; Mo -4.52 -2.03 12.77; Mo 5.42 0.49 -12.57; Mo -5.50 0.49 -12.57"}, "run_times": ["relaxations with the learned potential PET-MAD, which propose the guest's sites, 3 runs (128 to 150 atoms): 104 to 158 s each on 16 vCPUs (AMD EPYC).", "r²SCAN relaxation, 14 runs (128 to 151 atoms): 174 to 1,151 s each on 8 vCPUs (AMD EPYC, Intel Xeon).", "r²SCAN single point, with a search for lower electronic states, in the DFT code, 8 runs (128 to 151 atoms): 340 to 2,213 s each on 16 vCPUs (AMD EPYC, Intel Xeon).", "PBEsol stresses of the perfect crystal, for its lattice, in the DFT code (1 atoms): 5 s on 16 vCPUs (AMD EPYC).", "PBEsol single point, with a search for lower electronic states, in the DFT code, 2 runs (128 atoms): 144 to 268 s each on 16 vCPUs (AMD EPYC, Intel Xeon).", "RPBE stresses of the perfect crystal, for its lattice, in the DFT code (1 atoms): 4 s on 16 vCPUs (AMD EPYC).", "RPBE single point, with a search for lower electronic states, in the DFT code, 2 runs (128 atoms): 100 to 184 s each on 16 vCPUs (AMD EPYC).", "r²SCAN single point, with a search for lower electronic states, in the DFT code, 2 runs (150 atoms): 36 to 58 s each on one H200.", "PBEsol single point, with a search for lower electronic states, in the DFT code, 3 runs (150 to 151 atoms): 29 to 30 s each on one H100.", "PBEsol single point, with a search for lower electronic states, in the DFT code, 2 runs (150 atoms): 22 to 25 s each on one H200.", "RPBE single point, with a search for lower electronic states, in the DFT code, 3 runs (150 to 151 atoms): 32 to 38 s each on one H100.", "RPBE single point, with a search for lower electronic states, in the DFT code, 2 runs (150 atoms): 26 to 27 s each on one H200.", "r²SCAN relaxation (150 atoms): 15 s on one H200.", "r²SCAN relaxation, 3 runs (150 to 151 atoms): 575 to 714 s each on 16 vCPUs (AMD EPYC 9755, Intel Xeon 6975P-C).", "r²SCAN relaxation (150 atoms): 17 s on one H100.", "r²SCAN single point, with a search for lower electronic states, in the DFT code, 3 runs (150 to 151 atoms): 71 to 84 s each on one H100."]}